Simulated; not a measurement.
{"formula": "Y3Ir7Ga2", "space_group": "R-3m", "property": "orbital make-up of the electronic states", "method": {"name": "r²SCAN, with Löwdin's projections of the states", "program": "our DFT code", "known_error": "In our tests on 61 crystals, our DFT code and VASP agreed within 0.05 eV on a centre and 1 point on a share nine times in ten, but another choice of orbitals often changes a share by 10 to 60% of itself, and typically moves a centre by 0.1 eV, or by 0.3 for an early metal's d and 0.7 for a metal's p."}, "notes": ["Our DFT code projects the states on free atoms' orbitals, made orthogonal by Löwdin's method, and our own script averages over energy, so counts and shares are approximate.", "A shell's centre is the mean energy of the middle 80% of its filled states, over all its element's atoms, and its marks are the means around their 10% and 90% points. Its count includes its share of the bonds, so a formally empty shell has one too.", "Energies are from the Fermi level, and states are counted down to −12 eV, or −17 for Y 4d, Ga 4s and Ga 4p. A shell may have gaps between its marks, so its centre is a mean and needn't be a level. Weight in a distant band can pull a mark far out, and the centre too.", "Densities of states are of both spins, and are converged to about 5%, except beside narrow peaks and in dips. Those at the Fermi level are averaged over about 0.1 eV, so beside a steep edge they take in its tail.", "The rest of the states lies in shells that aren't named, such as most elements' outer s, or in no orbital, as between the atoms. Most metals' empty p shells aren't projected on, so their neighbours' counts and shares take in part of that weight.", "The d shell of Y is wide enough to take in part of the neighbours' states, so its weight in the filled states and at the Fermi level can be too high.", "These states are calculated without spin–orbit coupling, which would split Ir 5d."], "values": {"filled_shells": {"Y 4d": {"electrons_per_atom": 2.1, "centre_eV": -2.86, "lower_mark_eV": -5.9, "upper_mark_eV": -0.5}, "Ir 5d": {"electrons_per_atom": 7.9, "centre_eV": -3.08, "lower_mark_eV": -5.4, "upper_mark_eV": -0.8}, "Ga 4s": {"electrons_per_atom": 1.1, "centre_eV": -7.52, "lower_mark_eV": -9.8, "upper_mark_eV": -2.3}, "Ga 4p": {"electrons_per_atom": 2.2, "centre_eV": -4.25, "lower_mark_eV": -7.7, "upper_mark_eV": -1.1}}, "states_at_the_fermi_level_per_eV_per_atom": 0.58, "mean_states_per_eV_per_atom_in_ranges_from_the_fermi_level": {"−1.5 to 0 eV": 0.89, "−0.3 to 0 eV": 0.67, "0 to 0.3 eV": 0.49, "0 to 1.5 eV": 0.5}, "shares_at_the_fermi_level_percent": {"Ir 5d": 62, "Y 4d": 19, "Ga 4p": 7, "Ga 4s": 1, "the rest": 11}, "states_at_the_fermi_level_per_eV_per_atom_of_its_element": {"Y 4d": 0.44, "Ir 5d": 0.61, "Ga 4s": 0.041, "Ga 4p": 0.24}}, "structure": {"cell": {"a": 5.44, "c": 24.426}, "sites": [["Y", "3a", 0, 0, 0], ["Y", "6c", 0, 0, 0.1412], ["Ir", "3b", 0, 0, 0.5], ["Ir", "18h", 0.1633, 0.8367, 0.2513], ["Ga", "6c", 0, 0, 0.3358]], "relaxed_in": "r²SCAN", "starting_structure": "a guess, made by putting other elements into another crystal's structure, and relaxing or resizing it with learned potentials"}, "ground_state": {"method": "r²SCAN", "program": "our DFT code", "energy_above_hull_meV_per_atom": 0, "magnetic_order": "none"}, "notes_on_the_results": {"notes": ["Within 1.5 eV of the Fermi level the density of states, per eV and atom and averaged over about 0.1 eV, is highest (1.31) at −1.00 eV. Within 1.5 eV of the Fermi level it is lowest (0.24) at +1.05 eV."]}, "run_times": {"this_property": ["Our DFT code, r²SCAN single point with density of states (12 atoms, 8×8×8 k-mesh, 14×14×14 k-mesh for the density of states): 38 s on 16 vCPUs (AMD EPYC)."]}}